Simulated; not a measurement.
{"material": "I-4 Zr₃Te(110) on Fm-3m MnSe(100)", "family": "metals on semiconductors and insulators", "design": {"substrate": "MnSe", "film": "Zr3Te", "fit": 1}, "method": "One abrupt interface between two stoichiometric slabs in vacuum, at 0 K, with the film strained to the substrate. Indices are on the axes of each space group's standard setting. Each crystal was relaxed beforehand in r²SCAN+rVV10 in VASP. The learned potential PET-MAD ranked its faces and endings, and with D3 chose the arrangement, and but for magnetic metals and some other magnets set the film's thinning and inner displacements and each slab's far face, which DFT holds as they are. r²SCAN+rVV10 in our DFT code (PAW, 480 eV, dipole correction) relaxed up to 6 Å on each side of the interface, and the same atoms of each slab alone, for up to three pairs of endings. The values are those of the pair with the highest work of separation less the cost of its two cuts, which is the potential's less what the bare slabs gain in DFT. Band edges are those of the unstrained bulk crystals in HSE06, plus any spin–orbit shift from r²SCAN in VASP, lined up by the atoms' potentials in each slab's middle, and followed to the interface along any field there.", "check_against_measurements": {"summary": "The barriers were compared with published measurements on 249 pairs, whatever face was measured and with a pair's two barriers related by its measured gap, and were 0.45 eV off for electrons and 0.53 for holes (root mean square), with the largest misses on wide gaps. Their differences between two substrates under one metal beat predicting none, though for electrons only narrowly without the gaps of over 5 eV, but those between two metals on one substrate didn't: they were 0.44 eV off against 0.38, though 70% of those measured at 0.2 eV or more had the right sign. The works were compared with those of 62 pairs, mostly from liquid drops on ceramics or glass and then raised by 28% (the median by which the solid metals' calculated surface energies exceed their liquids' measured surface tensions), and were 0.76 J/m² too high on average, most of all on nitrides, SiC and diamond, and their differences were worse than predicting none (1.04 against 0.54 J/m²). The dipole is unchecked. Where two metals' barriers were calculated to differ by 0.65 eV or more, the measured difference was typically a third of that, so a ranking of metals is the calculation's, and may not hold in real contacts. The 25 electron barriers that were calculated at 0.6 eV or less, with 1.5 eV or more for holes, were 0.5 eV too low on average. About a fifth of the library was added after this comparison: most of its magnets, ordered alloys and semimetals, every crystal of over 24 atoms, and those with Pr, Nd or a noble gas. Eleven electron barriers with those metals, seven of them Cr's, were then 0.77 eV off, or 0.43 without Cr on BN, which was 2.2 eV too low. Three more were stopped unfinished.", "properties": {"electron barrier": {"bar": "missed, with an error in a change of substrate of 0.63 eV, against a bar of 0.40 and 1.31 for predicting no change", "least_change_taken_as_resolved": "0.65 eV"}, "hole barrier": {"bar": "missed, with an error in a change of substrate of 0.80 eV, against a bar of 0.40 and 1.71 for predicting no change", "least_change_taken_as_resolved": "0.8 eV"}}, "failed": {"a barrier's change between two metals on one substrate": "an error of 0.44 eV, against a bar of 0.40 and 0.38 for predicting no change", "work of separation": "an error in a change of 1.04 J/m², against a bar of 0.45 and 0.54 for predicting no change"}}, "known_limit": "Against measurements of liquid metals on crystals with a gap, this method's works of separation did worse than predicting no change. They are those of ideal, clean faces, and can be many times the measured ones, above all on diamond, SiC and nitrides. Our DFT code often warns that a k-mesh, which is shifted off Γ, lacks the crystal's symmetry. For 107 bulk crystals with that warning, the HSE06 gaps were within 0.1 eV of VASP's. Its effect on the slabs is untested.", "warnings": ["HSE06 can miss a magnet's gap by over 1 eV. It makes those of iron(III)'s and chromium(III)'s oxides too wide, and those of manganese(II)'s compounds too narrow.", "Nothing tests how far the two crystals would react in time, or whether this interface could be grown. Other faces, endings or oxygen contents can give very different values."], "substrate": {"formula": "MnSe", "space_group": "Fm-3m", "lattice_lengths_A": [5.398, 5.398, 5.398], "face": "(100)", "cells_in_the_ending": 1, "outer_planes_before_relaxing": "Mn₂Se₂, Mn₂Se₂ at 2.7 Å", "on_the_relaxed_bare_face": "each element's outermost atom lies at a depth of 0.0 Å for Se and 0.3 Å for Mn", "space_group_note": "The group is that without the spins. The cell was relaxed in a magnetic order of lower symmetry.", "hse06_gap_eV": 2.2, "r2scan_rvv10_gap_without_spin_orbit_coupling_eV": 1.45, "spin_orbit_coupling_included": true, "bare_ionisation_energy_eV": 4.95, "bare_electron_affinity_eV": 2.76}, "film": {"formula": "Zr3Te", "space_group": "I-4", "lattice_lengths_A": [11.365, 11.365, 5.649], "face": "(110)", "cells_in_the_ending": 1, "outer_planes_before_relaxing": "Zr, Zr₂ at 1.3 Å, Zr₂ at 1.7 Å, Zr at 3.0 Å", "on_the_relaxed_bare_face": "each element's outermost atom lies at a depth of 0.0 Å for Zr and 3.3 Å for Te", "note": "The lattice lengths are the unstrained crystal's, and the bare levels the strained film's.", "bare_work_function_eV": 3.56}, "fit": "2 cells of Zr₃Te(110) on 3 of MnSe(100), with [1-11] along [01-3], in 87.4 Å² and 172 atoms; the film is strained by +0.8% and −4.4% in the plane and +1.7% along its normal", "values": {"electron_barrier_eV": 0.74, "hole_barrier_eV": 1.45, "work_of_separation_J_per_m2": 2.24, "shortest_distance_across_A": 2.58, "interface_dipole_eV": 0.07}, "standard_errors": {}, "definitions": {"electron_barrier_eV": "The substrate's conduction edge less the Fermi level.", "hole_barrier_eV": "The Fermi level less the substrate's valence edge.", "work_of_separation_J_per_m2": "The energy to part the interface into two relaxed slabs, with the film still strained.", "shortest_distance_across_A": "The shortest distance between an atom of the substrate and one of the film.", "interface_dipole_eV": "How far joining raises the film's levels against the substrate's, from where a common vacuum level puts them."}, "search": ["the learned potential PET-MAD, with D3's dispersion, relaxed 30 placings of 3 pairs of endings, and has a work of separation of 1.85 J/m² for this one", "MnSe ends, before relaxing and in one cell of its face, in Mn₂Se₂, Mn₂Se₂ at 2.7 Å", "Zr₃Te ends, before relaxing and in one cell of its face, in Zr, Zr₂ at 1.3 Å, Zr₂ at 1.7 Å, Zr at 3.0 Å", "the potential has no spin, and was given Mg in place of Mn"], "other_endings": ["in the same DFT with Zr₃Te ending in Zr₂, ZrTe at 0.6 Å, Te at 1.2 Å, Zr at 1.8 Å, which ranks 0.30 J/m² behind: electron barrier 1.16 eV, hole barrier 1.04 eV, dipole −0.67 eV and work of separation 1.97 J/m², with a bare work function of 3.24 eV for Zr₃Te and Zr–Se nearest across (its joined cell's furthest atom, of Mn, moved 1.36 Å; less sure, for a rearranged joined cell)", "in the same DFT with Zr₃Te ending in Te, ZrTe at 0.6 Å, Zr₂ at 1.1 Å, Zr₂ at 2.8 Å, which ranks 1.48 J/m² behind: electron barrier 0.88 eV, hole barrier 1.32 eV, dipole +0.15 eV and work of separation 0.75 J/m², with a bare work function of 3.79 eV for Zr₃Te and Zr–Se nearest across (its joined cell's furthest atom, of Te, moved 0.86 Å)"], "bonding": "shortest distance across 2.58 Å (Zr–Se, the film's atom first); contacts within 1.17 times their covalent radii and 0.7 Å of both atoms' shortest: Zr–Se 16.0 per nm² at 2.58–3.01 Å, Zr–Mn 25.2 per nm² at 2.91–3.25 Å", "magnetism": ["bulk MnSe is antiferromagnetic, with 4.4 µB on Mn, which came lowest from 3 collinear starts in VASP's r²SCAN before it was relaxed, by 59 meV for each magnetic atom; longer and non-collinear orders weren't tried, and the real crystal's may differ", "in our DFT code's spheres, which differ from VASP's, its magnetic atoms nearest the interface have 3.9 to 4.2 µB on Mn, against 4.3 µB on Mn at the bare face; inside the slab they have 4.3 to 4.4 µB on Mn", "MnSe's cells are counted as magnetic ones, and its slab's moments needn't cancel", "MnSe's spin–orbit shifts are for one arbitrary direction of its spins", "with spins started as in the bulk, the joined cell has 0.9 µB, and its parts 0.0"], "moments_of_the_structures_atoms_bohr_magnetons": [4.36, 0.02, -4.36, -0.02, 4.38, -0.01, -4.38, 0.01, 4.36, 0.0, -4.36, -0.0, 4.35, -0.0, -4.35, 0.0, 4.35, 0.0, -4.35, 0.0, 4.35, -0.0, -4.35, -0.0, 4.34, 0.0, -4.37, 0.0, 4.33, -0.0, -4.19, 0.01, 3.98, -0.03, -4.25, -0.0, 4.36, 0.02, -4.36, -0.02, 4.38, -0.01, -4.38, 0.01, 4.36, 0.0, -4.36, -0.0, 4.35, -0.0, -4.35, 0.0, 4.35, 0.0, -4.35, -0.0, 4.35, -0.0, -4.35, 0.0, 4.35, -0.0, -4.34, -0.0, 4.19, -0.01, -4.33, 0.02, 4.25, -0.0, -3.92, 0.03, 4.36, 0.02, -4.36, -0.02, 4.38, -0.01, -4.38, 0.01, 4.36, 0.0, -4.36, -0.0, 4.35, -0.0, -4.35, 0.0, 4.35, -0.0, -4.35, -0.0, 4.35, 0.0, -4.35, 0.0, 4.37, 0.0, -4.35, -0.0, 4.33, -0.02, -4.33, 0.0, 3.92, 0.0, -3.98, 0.0, -0.0, 0.01, 0.2, -0.05, 0.05, -0.05, -0.01, 0.03, 0.0, 0.0, 0.03, 0.0, 0.0, -0.0, 0.0, 0.01, -0.0, -0.0, 0.0, -0.01, -0.01, -0.01, -0.0, 0.01, -0.0, 0.0, -0.03, -0.07, 0.14, 0.01, -0.01, -0.01, -0.0, 0.01, 0.21, -0.03, 0.06, -0.05, -0.0, 0.04, 0.0, 0.0, 0.03, -0.0, -0.01, 0.0, 0.01, 0.0, -0.0, -0.0, 0.0, 0.01, 0.01, 0.0, -0.0, -0.01, 0.0, -0.0, 0.03, 0.07, -0.14, -0.01, 0.01, 0.01], "structure": {"cell_A": [[3.82, 7.63, 0.0], [-7.639, 7.63, 0.0], [0.0, 0.0, 53.76]], "symbols": "Mn Se Mn Se Mn Se Mn Se Mn Se Mn Se Mn Se Mn Se Mn Se Mn Se Mn Se Mn Se Mn Se Mn Se Mn Se Mn Se Mn Se Mn Se Mn Se Mn Se Mn Se Mn Se Mn Se Mn Se Mn Se Mn Se Mn Se Mn Se Mn Se Mn Se Mn Se Mn Se Mn Se Mn Se Mn Se Mn Se Mn Se Mn Se Mn Se Mn Se Mn Se Mn Se Mn Se Mn Se Mn Se Mn Se Mn Se Mn Se Mn Se Mn Se Mn Se Mn Se Mn Se Mn Se Te Te Zr Zr Zr Zr Zr Zr Te Te Zr Zr Zr Zr Zr Zr Te Te Zr Zr Zr Zr Zr Zr Te Te Zr Zr Zr Zr Zr Zr Te Te Zr Zr Zr Zr Zr Zr Te Te Zr Zr Zr Zr Zr Zr Te Te Zr Zr Zr Zr Zr Zr Te Te Zr Zr Zr Zr Zr Zr", "substrate_atoms": 108, "positions_from_the_learned_potential_A": [[-3.82, 15.24, 7.38], [-1.91, 9.51, 7.16], [-3.82, 11.42, 7.38], [-1.91, 13.32, 7.16], [-1.91, 9.51, 9.91], [-3.82, 11.42, 10.02], [-1.91, 13.33, 9.91], [-3.82, 15.23, 10.02], [-3.82, 11.42, 12.73], [-1.91, 13.32, 12.73], [-3.82, 15.23, 12.73], [-1.91, 9.51, 12.73], [-1.91, 13.33, 15.43], [-3.82, 15.24, 15.43], [-1.91, 9.51, 15.43], [-3.82, 11.42, 15.43], [-3.82, 15.24, 18.13], [-1.91, 9.52, 18.13], [-3.82, 11.43, 18.13], [-1.91, 13.33, 18.13], [-1.91, 9.52, 20.83], [-3.82, 11.43, 20.83], [-1.91, 13.34, 20.83], [-3.82, 15.25, 20.83], [-3.82, 11.44, 23.52], [-1.91, 13.34, 23.52], [-3.82, 15.25, 23.52], [-1.91, 9.53, 23.52], [-5.7, 5.69, 26.17], [-7.55, 7.65, 26.45], [-1.96, 9.53, 26.09], [-3.86, 11.47, 26.33], [-3.62, 7.65, 29.51], [-2.06, 9.61, 28.61], [0.18, 11.26, 29.13], [-1.77, 13.16, 29.49], [-0.0, 7.61, 7.38], [-5.73, 9.51, 7.16], [-0.0, 3.79, 7.38], [1.91, 5.69, 7.16], [-5.73, 9.51, 9.91], [-0.0, 3.79, 10.02], [1.91, 5.7, 9.91], [-0.0, 7.6, 10.02], [0.0, 3.79, 12.73], [1.91, 5.7, 12.73], [0.0, 7.6, 12.73], [-5.73, 9.51, 12.73], [1.91, 5.7, 15.43], [0.0, 7.61, 15.43], [-5.73, 9.51, 15.43], [0.0, 3.79, 15.43], [-0.0, 7.61, 18.13], [-5.73, 9.52, 18.13], [0.0, 3.8, 18.13], [1.91, 5.7, 18.13], [-5.73, 9.52, 20.83], [0.0, 3.8, 20.83], [1.91, 5.71, 20.83], [-0.0, 7.62, 20.83], [-0.0, 3.81, 23.52], [1.91, 5.71, 23.52], [-0.0, 7.62, 23.52], [-5.73, 9.53, 23.52], [1.86, 5.72, 26.09], [-0.04, 7.66, 26.34], [-5.71, 9.53, 26.12], [-0.04, 3.73, 26.52], [-3.64, 15.07, 29.13], [-5.53, 9.49, 29.99], [-4.06, 11.67, 29.09], [1.76, 5.79, 28.61], [-3.82, 7.61, 7.38], [1.91, 9.51, 7.16], [-0.0, 11.42, 7.38], [-1.91, 5.69, 7.16], [1.91, 9.51, 9.91], [-0.0, 11.42, 10.02], [-1.91, 5.7, 9.91], [-3.82, 7.6, 10.02], [-0.0, 11.42, 12.73], [-1.91, 5.7, 12.73], [-3.82, 7.6, 12.73], [1.91, 9.51, 12.73], [-1.91, 5.7, 15.43], [-3.82, 7.61, 15.43], [1.91, 9.51, 15.43], [-0.0, 11.42, 15.43], [-3.82, 7.61, 18.13], [1.91, 9.52, 18.13], [-0.0, 11.43, 18.13], [-1.91, 5.7, 18.13], [1.91, 9.52, 20.83], [-0.0, 11.43, 20.83], [-1.91, 5.71, 20.83], [-3.82, 7.62, 20.83], [-0.0, 11.44, 23.52], [-1.91, 5.71, 23.52], [-3.82, 7.62, 23.52], [1.91, 9.53, 23.52], [-1.89, 5.71, 26.12], [-3.86, 7.55, 26.52], [-1.88, 1.88, 26.17], [-3.73, 3.84, 26.45], [-0.24, 7.87, 29.09], [2.06, 9.34, 29.49], [0.2, 3.83, 29.51], [-1.71, 5.67, 29.98], [-2.94, 7.6, 46.6], [-3.69, 14.98, 46.06], [-5.14, 9.22, 45.59], [-5.05, 5.97, 45.25], [-4.44, 12.38, 44.98], [-1.97, 10.84, 43.62], [-3.26, 7.79, 43.52], [-6.62, 7.97, 43.22], [-4.68, 10.22, 42.93], [-5.01, 5.75, 42.38], [-4.09, 12.82, 41.82], [1.18, 2.66, 40.6], [-3.12, 9.48, 40.49], [-1.01, 11.59, 40.15], [-5.64, 7.28, 40.06], [-4.38, 12.58, 38.83], [-4.92, 9.69, 38.24], [-1.8, 13.17, 37.71], [-3.35, 7.46, 37.51], [-7.02, 7.94, 37.22], [-2.37, 10.44, 37.02], [-3.86, 12.79, 35.48], [-5.18, 9.74, 35.3], [-4.69, 6.14, 34.96], [-2.76, 8.37, 34.83], [-6.94, 7.71, 34.2], [-2.24, 11.0, 33.76], [-4.52, 8.43, 32.49], [-5.19, 11.4, 32.32], [-3.07, 13.49, 32.0], [-3.85, 5.32, 31.79], [-2.14, 10.44, 31.08], [0.88, 3.78, 46.6], [0.13, 11.17, 46.06], [-1.32, 5.4, 45.59], [-1.23, 2.15, 45.25], [-0.62, 8.57, 44.98], [1.85, 7.03, 43.62], [0.56, 3.98, 43.52], [-2.8, 4.15, 43.22], [-0.86, 6.41, 42.93], [-1.19, 1.93, 42.38], [-0.27, 9.0, 41.82], [-2.63, 6.48, 40.6], [0.7, 5.66, 40.49], [2.81, 7.77, 40.15], [-1.82, 3.47, 40.06], [-0.56, 8.77, 38.83], [-1.1, 5.87, 38.24], [2.02, 9.35, 37.71], [0.47, 3.64, 37.51], [-3.2, 4.13, 37.22], [1.45, 6.62, 37.02], [-0.04, 8.97, 35.48], [-1.37, 5.93, 35.3], [-0.88, 2.33, 34.96], [1.06, 4.55, 34.82], [-3.12, 3.89, 34.2], [1.58, 7.18, 33.76], [-0.7, 4.61, 32.49], [-1.37, 7.59, 32.33], [0.74, 9.68, 32.0], [-0.03, 1.5, 31.79], [1.67, 6.63, 31.08]], "relaxed_positions_A": [[-3.82, 15.24, 7.38], [-1.91, 9.51, 7.16], [-3.82, 11.42, 7.38], [-1.91, 13.32, 7.16], [-1.91, 9.51, 9.91], [-3.82, 11.42, 10.02], [-1.91, 13.33, 9.91], [-3.82, 15.23, 10.02], [-3.82, 11.42, 12.73], [-1.91, 13.32, 12.73], [-3.82, 15.23, 12.73], [-1.91, 9.51, 12.73], [-1.91, 13.33, 15.43], [-3.82, 15.24, 15.43], [-1.91, 9.51, 15.43], [-3.82, 11.42, 15.43], [-3.82, 15.24, 18.13], [-1.91, 9.52, 18.13], [-3.82, 11.43, 18.13], [-1.91, 13.33, 18.13], [-1.91, 9.52, 20.83], [-3.82, 11.43, 20.83], [-1.91, 13.34, 20.83], [-3.82, 15.25, 20.83], [-3.82, 11.44, 23.52], [-1.91, 13.34, 23.52], [-3.82, 15.25, 23.52], [-1.91, 9.53, 23.52], [-5.68, 5.67, 26.25], [-7.5, 7.67, 26.49], [-1.93, 9.61, 26.04], [-3.84, 11.51, 26.2], [-3.42, 7.65, 29.83], [-2.24, 9.48, 28.48], [0.3, 11.21, 29.16], [-1.67, 13.1, 29.5], [-0.0, 7.61, 7.38], [-5.73, 9.51, 7.16], [-0.0, 3.79, 7.38], [1.91, 5.69, 7.16], [-5.73, 9.51, 9.91], [-0.0, 3.79, 10.02], [1.91, 5.7, 9.91], [-0.0, 7.6, 10.02], [0.0, 3.79, 12.73], [1.91, 5.7, 12.73], [0.0, 7.6, 12.73], [-5.73, 9.51, 12.73], [1.91, 5.7, 15.43], [0.0, 7.61, 15.43], [-5.73, 9.51, 15.43], [0.0, 3.79, 15.43], [0.0, 7.61, 18.13], [-5.73, 9.52, 18.13], [0.0, 3.8, 18.13], [1.91, 5.7, 18.13], [-5.73, 9.52, 20.83], [0.0, 3.8, 20.83], [1.91, 5.71, 20.83], [0.0, 7.62, 20.83], [0.0, 3.81, 23.52], [1.91, 5.71, 23.52], [0.0, 7.62, 23.52], [-5.73, 9.53, 23.52], [1.89, 5.79, 26.04], [-0.02, 7.69, 26.2], [-5.68, 9.59, 26.14], [-0.04, 3.74, 26.21], [-3.52, 15.03, 29.16], [-5.45, 9.53, 30.03], [-4.2, 12.04, 29.47], [1.58, 5.67, 28.48], [-3.82, 7.61, 7.38], [1.91, 9.51, 7.16], [-0.0, 11.42, 7.38], [-1.91, 5.69, 7.16], [1.91, 9.51, 9.91], [-0.0, 11.42, 10.02], [-1.91, 5.7, 9.91], [-3.82, 7.6, 10.02], [0.0, 11.42, 12.73], [-1.91, 5.7, 12.73], [-3.82, 7.6, 12.73], [1.91, 9.51, 12.73], [-1.91, 5.7, 15.43], [-3.82, 7.61, 15.43], [1.91, 9.51, 15.43], [0.0, 11.42, 15.43], [-3.82, 7.61, 18.13], [1.91, 9.52, 18.13], [0.0, 11.43, 18.13], [-1.91, 5.7, 18.13], [1.91, 9.52, 20.83], [0.0, 11.43, 20.83], [-1.91, 5.71, 20.83], [-3.82, 7.62, 20.83], [0.0, 11.44, 23.52], [-1.91, 5.71, 23.52], [-3.82, 7.62, 23.52], [1.91, 9.53, 23.52], [-1.86, 5.78, 26.14], [-3.86, 7.55, 26.21], [-1.86, 1.86, 26.25], [-3.68, 3.86, 26.49], [-0.38, 8.22, 29.47], [2.15, 9.29, 29.5], [0.4, 3.84, 29.83], [-1.63, 5.71, 30.03], [-2.96, 7.61, 46.53], [-3.71, 15.0, 46.0], [-5.16, 9.24, 45.52], [-5.07, 5.98, 45.18], [-4.46, 12.4, 44.91], [-1.99, 10.86, 43.56], [-3.28, 7.81, 43.46], [-6.64, 7.98, 43.15], [-4.7, 10.24, 42.87], [-5.03, 5.76, 42.31], [-4.11, 12.83, 41.76], [1.16, 2.68, 40.53], [-3.14, 9.49, 40.42], [-1.04, 11.6, 40.08], [-5.66, 7.3, 40.0], [-4.4, 12.6, 38.76], [-4.95, 9.71, 38.18], [-1.82, 13.18, 37.64], [-3.37, 7.47, 37.44], [-7.04, 7.96, 37.15], [-2.39, 10.45, 36.96], [-3.92, 12.76, 35.43], [-5.23, 9.73, 35.23], [-4.76, 6.12, 34.91], [-2.81, 8.36, 34.74], [-7.0, 7.69, 34.16], [-2.27, 10.97, 33.65], [-4.56, 8.39, 32.41], [-5.21, 11.44, 32.22], [-3.07, 13.5, 31.95], [-3.83, 5.32, 31.75], [-2.15, 10.46, 30.86], [0.86, 3.8, 46.53], [0.1, 11.18, 46.0], [-1.34, 5.42, 45.52], [-1.25, 2.17, 45.18], [-0.64, 8.58, 44.91], [1.83, 7.04, 43.56], [0.54, 3.99, 43.46], [-2.82, 4.17, 43.15], [-0.88, 6.43, 42.87], [-1.21, 1.95, 42.31], [-0.29, 9.02, 41.76], [-2.66, 6.49, 40.53], [0.68, 5.68, 40.42], [2.78, 7.79, 40.08], [-1.84, 3.48, 40.0], [-0.58, 8.78, 38.76], [-1.13, 5.89, 38.18], [2.0, 9.37, 37.64], [0.45, 3.66, 37.44], [-3.22, 4.14, 37.15], [1.43, 6.64, 36.96], [-0.1, 8.94, 35.43], [-1.41, 5.92, 35.23], [-0.94, 2.31, 34.91], [1.01, 4.55, 34.74], [-3.18, 3.87, 34.16], [1.55, 7.16, 33.65], [-0.74, 4.57, 32.41], [-1.39, 7.62, 32.22], [0.75, 9.69, 31.95], [-0.01, 1.51, 31.75], [1.67, 6.65, 30.86]], "largest_force_eV_per_A": 0.068}, "run_times": ["structure search with the learned potential PET-MAD and D3 (172 atoms): 198 s on 16 vCPUs (AMD EPYC).", "r²SCAN+rVV10 potentials and edges of a bulk crystal in our DFT code (4 atoms): 10 s on 16 vCPUs (AMD EPYC).", "HSE06 band edges of a bulk crystal in our DFT code (4 atoms): 18 s on 16 vCPUs (AMD EPYC).", "r²SCAN+rVV10 relaxation of a slab in our DFT code, 3 runs (172 atoms): 2,772 to 3,361 s each on 60 vCPUs (AMD EPYC, Intel Xeon).", "r²SCAN+rVV10 single point of a slab in our DFT code, 3 runs (172 atoms): 1,025 to 1,705 s each on 60 vCPUs (AMD EPYC, Intel Xeon).", "r²SCAN+rVV10 relaxation of a slab in our DFT code, 4 runs (64 to 108 atoms): 109 to 439 s each on 16 vCPUs (Intel Xeon).", "r²SCAN+rVV10 single point of a slab in our DFT code, 4 runs (64 to 108 atoms): 26 to 630 s each on 16 vCPUs (Intel Xeon).", "r²SCAN+rVV10 relaxation of a slab in our DFT code, with no result as it stopped with an error, 6 runs: 962 to 6,489 s each on 16 vCPUs (Intel Xeon)."]}